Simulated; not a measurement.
{"material": "P6₃/mmc Ho(10-10) on C2/m Al₂O₃(100)", "family": "metals on semiconductors and insulators", "design": {"substrate": "Al2O3 C2/m", "film": "Ho", "fit": 1}, "method": "One abrupt interface between two stoichiometric slabs in vacuum, at 0 K, with the film strained to the substrate. Indices are on the axes of each space group's standard setting. Each crystal was relaxed beforehand in r²SCAN+rVV10 in VASP. The learned potential PET-MAD ranked its faces and endings, and with D3 chose the arrangement, and but for magnetic metals and some other magnets set the film's thinning and inner displacements and each slab's far face, which DFT holds as they are. r²SCAN+rVV10 in our DFT code (PAW, 480 eV, dipole correction) relaxed up to 6 Å on each side of the interface, and the same atoms of each slab alone, for up to three pairs of endings. The values are those of the pair with the highest work of separation less the cost of its two cuts, which is the potential's less what the bare slabs gain in DFT. Band edges are those of the unstrained bulk crystals in HSE06, plus any spin–orbit shift from r²SCAN in VASP, lined up by the atoms' potentials in each slab's middle, and followed to the interface along any field there.", "check_against_measurements": {"summary": "The barriers were compared with published measurements on 249 pairs, whatever face was measured and with a pair's two barriers related by its measured gap, and were 0.45 eV off for electrons and 0.53 for holes (root mean square), with the largest misses on wide gaps. Their differences between two substrates under one metal beat predicting none, though for electrons only narrowly without the gaps of over 5 eV, but those between two metals on one substrate didn't: they were 0.44 eV off against 0.38, though 70% of those measured at 0.2 eV or more had the right sign. The works were compared with those of 62 pairs, mostly from liquid drops on ceramics or glass and then raised by 28% (the median by which the solid metals' calculated surface energies exceed their liquids' measured surface tensions), and were 0.76 J/m² too high on average, most of all on nitrides, SiC and diamond, and their differences were worse than predicting none (1.04 against 0.54 J/m²). The dipole is unchecked. Where two metals' barriers were calculated to differ by 0.65 eV or more, the measured difference was typically a third of that, so a ranking of metals is the calculation's, and may not hold in real contacts. The 25 electron barriers that were calculated at 0.6 eV or less, with 1.5 eV or more for holes, were 0.5 eV too low on average. About a fifth of the library was added after this comparison: most of its magnets, ordered alloys and semimetals, every crystal of over 24 atoms, and those with Pr, Nd or a noble gas. Eleven electron barriers with those metals, seven of them Cr's, were then 0.77 eV off, or 0.43 without Cr on BN, which was 2.2 eV too low. Three more were stopped unfinished.", "properties": {"electron barrier": {"bar": "missed, with an error in a change of substrate of 0.63 eV, against a bar of 0.40 and 1.31 for predicting no change", "least_change_taken_as_resolved": "0.65 eV"}, "hole barrier": {"bar": "missed, with an error in a change of substrate of 0.80 eV, against a bar of 0.40 and 1.71 for predicting no change", "least_change_taken_as_resolved": "0.8 eV"}}, "failed": {"a barrier's change between two metals on one substrate": "an error of 0.44 eV, against a bar of 0.40 and 0.38 for predicting no change", "work of separation": "an error in a change of 1.04 J/m², against a bar of 0.45 and 0.54 for predicting no change"}}, "known_limit": "Against measurements of liquid metals on crystals with a gap, this method's works of separation did worse than predicting no change. They are those of ideal, clean faces, and can be many times the measured ones, above all on diamond, SiC and nitrides. Where our DFT code holds a lanthanide's 4f shell in the core, it uses pslibrary's PAW files with an added f projector. That projector was set by agreement with VASP, so a repeat in VASP isn't wholly independent. Our DFT code often warns that a k-mesh, which is shifted off Γ, lacks the crystal's symmetry. For 107 bulk crystals with that warning, the HSE06 gaps were within 0.1 eV of VASP's. Its effect on the slabs is untested.", "warnings": ["The 4f electrons of Ho are held in the core, as for a trivalent atom, by pslibrary's PAW files with an added f projector that was set by agreement with VASP.", "Nothing tests how far the two crystals would react in time, or whether this interface could be grown. Other faces, endings or oxygen contents can give very different values."], "substrate": {"formula": "Al2O3", "space_group": "C2/m", "lattice_lengths_A": [11.754, 2.903, 5.61], "face": "(100)", "cells_in_the_ending": 1, "outer_planes_before_relaxing": "AlO₂, Al at 0.9 Å, O₂ at 2.0 Å", "on_the_relaxed_bare_face": "each element's outermost atom lies at a depth of 0.0 Å for O and 0.3 Å for Al", "hse06_gap_eV": 6.64, "r2scan_rvv10_gap_without_spin_orbit_coupling_eV": 5.57, "spin_orbit_coupling_included": false, "bare_ionisation_energy_eV": 7.94, "bare_electron_affinity_eV": 1.3}, "film": {"formula": "Ho", "space_group": "P6_3/mmc", "lattice_lengths_A": [3.595, 3.595, 5.544], "face": "(10-10)", "cells_in_the_ending": 1, "outer_planes_before_relaxing": "Ho, Ho at 1.0 Å", "note": "The lattice lengths are the unstrained crystal's, and the bare levels the strained film's.", "bare_work_function_eV": 3.5}, "fit": "4 cells of Ho(10-10) on 5 of Al₂O₃(100), with [0001] along [001], in 81.4 Å² and 232 atoms; the film is strained by +1.2% and +0.9% in the plane and −0.7% along its normal", "values": {"electron_barrier_eV": 1.83, "hole_barrier_eV": 4.81, "work_of_separation_J_per_m2": 1.01, "shortest_distance_across_A": 2.26, "interface_dipole_eV": 0.38}, "standard_errors": {}, "definitions": {"electron_barrier_eV": "The substrate's conduction edge less the Fermi level.", "hole_barrier_eV": "The Fermi level less the substrate's valence edge.", "work_of_separation_J_per_m2": "The energy to part the interface into two relaxed slabs, with the film still strained.", "shortest_distance_across_A": "The shortest distance between an atom of the substrate and one of the film.", "interface_dipole_eV": "How far joining raises the film's levels against the substrate's, from where a common vacuum level puts them."}, "search": ["the learned potential PET-MAD, with D3's dispersion, relaxed 32 placings, and has a work of separation of 0.99 J/m² for this one", "Al₂O₃ ends, before relaxing and in one cell of its face, in AlO₂, Al at 0.9 Å, O₂ at 2.0 Å", "Ho ends, before relaxing and in one cell of its face, in Ho, Ho at 1.0 Å", "the potential has no spin, and was given Y in place of Ho"], "other_endings": [], "bonding": "shortest distance across 2.26 Å (Ho–O, the film's atom first); contacts within 1.17 times their covalent radii and 0.7 Å of both atoms' shortest: Ho–O 7.4 per nm² at 2.26–2.84 Å, Ho–Al 8.6 per nm² at 3.01–3.51 Å", "structure": {"cell_A": [[0.0, 5.61, 0.0], [-14.514, 0.0, 0.0], [0.0, 0.0, 48.0]], "symbols": "O O Al Al O O Al Al O O O O Al Al O O Al Al O O O O Al Al O O Al Al O O O O Al Al O O Al Al O O O O Al Al O O Al Al O O O O Al Al O O Al Al O O O O Al Al O O Al Al O O O O Al Al O O Al Al O O O O Al Al O O Al Al O O O O Al Al O O Al Al O O O O Al Al O O Al Al O O O O Al Al O O Al Al O O O O Al Al O O Al Al O O O O Al Al O O Al Al O O O O Al Al O O Al Al O O O O Al Al O O Al Al O O O O Al Al O O Al Al O O O O Al Al O O Al Al O O O O Al Al O O Al Al O O O O Al Al O O Al Al O O Ho Ho Ho Ho Ho Ho Ho Ho Ho Ho Ho Ho Ho Ho Ho Ho Ho Ho Ho Ho Ho Ho Ho Ho Ho Ho Ho Ho Ho Ho Ho Ho", "substrate_atoms": 200, "positions_from_the_learned_potential_A": [[-10.16, 1.14, 7.16], [-10.16, 4.31, 7.18], [-11.61, 5.53, 7.42], [-10.16, 2.72, 8.0], [-11.61, 2.7, 9.01], [-11.61, 5.56, 9.23], [-10.16, 5.52, 10.2], [-11.61, 2.8, 10.89], [-10.16, 3.97, 10.98], [-10.16, 1.45, 11.09], [-11.61, 2.64, 12.84], [-8.71, 0.11, 12.97], [-10.16, 1.28, 13.01], [-11.61, 4.16, 13.78], [-10.16, 4.11, 14.76], [-10.16, 1.41, 14.87], [-11.61, 1.36, 15.85], [-10.16, 4.23, 16.62], [-11.61, 5.41, 16.66], [-8.71, 2.88, 16.79], [-10.16, 4.06, 18.54], [-10.16, 1.53, 18.67], [-11.61, 2.71, 18.71], [-10.16, 5.59, 19.48], [-11.61, 5.54, 20.46], [-11.61, 2.83, 20.57], [-10.16, 2.78, 21.55], [-11.61, 0.05, 22.32], [-10.16, 1.23, 22.36], [-10.16, 4.31, 22.49], [-11.62, 5.48, 24.27], [-8.7, 2.94, 24.4], [-10.16, 4.12, 24.38], [-11.62, 1.4, 25.2], [-10.17, 1.35, 26.19], [-10.15, 4.25, 26.25], [-8.71, 4.15, 27.22], [-10.17, 1.43, 28.07], [-8.71, 2.63, 28.11], [-8.78, 0.03, 28.23], [-7.26, 1.14, 7.16], [-7.26, 4.31, 7.18], [-8.71, 5.53, 7.42], [-7.26, 2.72, 8.0], [-8.71, 2.7, 9.01], [-8.71, 5.56, 9.23], [-7.26, 5.52, 10.2], [-8.71, 2.8, 10.89], [-7.26, 3.97, 10.98], [-7.26, 1.45, 11.09], [-8.71, 2.64, 12.84], [-5.81, 0.11, 12.97], [-7.26, 1.28, 13.01], [-8.71, 4.16, 13.78], [-7.26, 4.11, 14.76], [-7.26, 1.41, 14.87], [-8.71, 1.36, 15.85], [-7.26, 4.23, 16.62], [-8.71, 5.41, 16.66], [-5.81, 2.88, 16.79], [-7.26, 4.06, 18.54], [-7.26, 1.53, 18.67], [-8.71, 2.71, 18.71], [-7.26, 5.59, 19.48], [-8.71, 5.54, 20.46], [-8.71, 2.83, 20.57], [-7.26, 2.78, 21.55], [-8.71, 0.05, 22.32], [-7.26, 1.23, 22.36], [-7.26, 4.31, 22.49], [-8.71, 5.48, 24.26], [-5.81, 2.94, 24.41], [-7.26, 4.12, 24.39], [-8.7, 1.38, 25.21], [-7.26, 1.32, 26.22], [-7.26, 4.23, 26.28], [-5.8, 4.15, 27.22], [-7.25, 1.39, 28.15], [-5.8, 2.63, 28.11], [-5.73, 0.03, 28.23], [-4.35, 1.14, 7.16], [-4.35, 4.31, 7.18], [-5.81, 5.53, 7.42], [-4.35, 2.72, 8.0], [-5.81, 2.7, 9.01], [-5.8, 5.56, 9.23], [-4.35, 5.52, 10.2], [-5.8, 2.8, 10.89], [-4.35, 3.97, 10.98], [-4.35, 1.45, 11.09], [-5.81, 2.64, 12.84], [-2.9, 0.11, 12.97], [-4.35, 1.28, 13.01], [-5.81, 4.16, 13.78], [-4.35, 4.11, 14.76], [-4.35, 1.41, 14.87], [-5.81, 1.36, 15.85], [-4.35, 4.23, 16.62], [-5.81, 5.41, 16.66], [-2.9, 2.88, 16.79], [-4.35, 4.06, 18.54], [-4.35, 1.53, 18.67], [-5.81, 2.71, 18.71], [-4.35, 5.59, 19.48], [-5.81, 5.54, 20.46], [-5.81, 2.83, 20.57], [-4.35, 2.78, 21.55], [-5.81, 0.05, 22.32], [-4.35, 1.23, 22.36], [-4.35, 4.31, 22.49], [-5.81, 5.48, 24.26], [-2.9, 2.96, 24.4], [-4.35, 4.12, 24.38], [-5.81, 1.38, 25.21], [-4.34, 1.35, 26.2], [-4.36, 4.25, 26.25], [-2.9, 4.23, 27.19], [-4.34, 1.43, 28.08], [-2.94, 2.71, 28.11], [-2.83, 0.1, 28.2], [-1.45, 1.14, 7.16], [-1.45, 4.31, 7.18], [-2.9, 5.53, 7.42], [-1.45, 2.72, 8.0], [-2.9, 2.7, 9.01], [-2.9, 5.56, 9.23], [-1.45, 5.52, 10.2], [-2.9, 2.8, 10.89], [-1.45, 3.97, 10.98], [-1.45, 1.45, 11.09], [-2.9, 2.64, 12.84], [-0.0, 0.11, 12.97], [-1.45, 1.28, 13.01], [-2.9, 4.16, 13.78], [-1.45, 4.11, 14.76], [-1.45, 1.41, 14.87], [-2.9, 1.36, 15.85], [-1.45, 4.23, 16.62], [-2.9, 5.41, 16.66], [-0.0, 2.88, 16.79], [-1.45, 4.06, 18.54], [-1.45, 1.53, 18.67], [-2.9, 2.71, 18.71], [-1.45, 5.59, 19.48], [-2.9, 5.54, 20.46], [-2.9, 2.83, 20.57], [-1.45, 2.78, 21.55], [-2.9, 0.05, 22.32], [-1.45, 1.23, 22.36], [-1.45, 4.31, 22.49], [-2.9, 5.49, 24.27], [-0.0, 2.95, 24.38], [-1.44, 4.14, 24.39], [-2.89, 1.4, 25.2], [-1.44, 1.38, 26.22], [-1.43, 4.26, 26.27], [-14.51, 4.27, 27.26], [-1.46, 1.54, 28.13], [-14.51, 2.74, 28.18], [-14.5, 0.11, 28.33], [-13.06, 1.14, 7.16], [-13.06, 4.31, 7.18], [-14.51, 5.53, 7.42], [-13.06, 2.72, 8.0], [-14.51, 2.7, 9.01], [-14.51, 5.56, 9.23], [-13.06, 5.52, 10.2], [-14.51, 2.8, 10.89], [-13.06, 3.97, 10.98], [-13.06, 1.45, 11.09], [-14.51, 2.64, 12.84], [-11.61, 0.11, 12.97], [-13.06, 1.28, 13.01], [0.0, 4.16, 13.78], [-13.06, 4.11, 14.76], [-13.06, 1.41, 14.87], [0.0, 1.36, 15.85], [-13.06, 4.23, 16.62], [0.0, 5.41, 16.66], [-11.61, 2.88, 16.79], [-13.06, 4.06, 18.54], [-13.06, 1.53, 18.67], [0.0, 2.71, 18.71], [-13.06, 5.59, 19.48], [0.0, 5.54, 20.46], [0.0, 2.83, 20.57], [-13.06, 2.78, 21.55], [0.0, 0.05, 22.32], [-13.06, 1.23, 22.36], [-13.06, 4.31, 22.49], [-0.0, 5.49, 24.26], [-11.62, 2.96, 24.4], [-13.07, 4.13, 24.38], [-14.51, 1.41, 25.2], [-13.07, 1.38, 26.21], [-13.08, 4.25, 26.27], [-11.61, 4.23, 27.19], [-13.05, 1.54, 28.12], [-11.57, 2.71, 28.11], [-11.67, 0.1, 28.2], [-1.81, 2.14, 40.84], [-14.51, 4.94, 39.75], [-3.62, 2.14, 37.78], [-1.81, 4.94, 36.7], [-1.8, 2.12, 34.55], [-14.51, 4.92, 33.39], [-3.56, 2.15, 31.5], [-1.88, 5.04, 30.28], [-5.44, 2.14, 40.84], [-3.63, 4.94, 39.75], [-7.25, 2.14, 37.78], [-5.43, 4.94, 36.7], [-5.42, 2.14, 34.54], [-3.59, 4.95, 33.46], [-7.25, 2.18, 31.53], [-5.52, 5.12, 30.46], [-9.07, 2.14, 40.84], [-7.26, 4.94, 39.75], [-10.88, 2.14, 37.78], [-9.06, 4.94, 36.7], [-9.09, 2.14, 34.54], [-7.25, 4.97, 33.52], [-10.94, 2.15, 31.5], [-8.98, 5.13, 30.46], [-12.7, 2.14, 40.84], [-10.88, 4.94, 39.75], [-14.51, 2.14, 37.78], [-12.69, 4.94, 36.7], [-12.71, 2.12, 34.54], [-10.91, 4.95, 33.46], [-14.51, 2.11, 31.34], [-12.63, 5.05, 30.28]], "relaxed_positions_A": [[-10.16, 1.14, 7.16], [-10.16, 4.31, 7.18], [-11.61, 5.53, 7.42], [-10.16, 2.72, 8.0], [-11.61, 2.7, 9.01], [-11.61, 5.56, 9.23], [-10.16, 5.52, 10.2], [-11.61, 2.8, 10.89], [-10.16, 3.97, 10.98], [-10.16, 1.45, 11.09], [-11.61, 2.64, 12.84], [-8.71, 0.11, 12.97], [-10.16, 1.28, 13.01], [-11.61, 4.16, 13.78], [-10.16, 4.11, 14.76], [-10.16, 1.41, 14.87], [-11.61, 1.36, 15.85], [-10.16, 4.23, 16.62], [-11.61, 5.41, 16.66], [-8.71, 2.88, 16.79], [-10.16, 4.06, 18.54], [-10.16, 1.53, 18.67], [-11.61, 2.71, 18.71], [-10.16, 5.59, 19.48], [-11.61, 5.54, 20.46], [-11.61, 2.83, 20.57], [-10.16, 2.78, 21.55], [-11.61, 0.05, 22.32], [-10.16, 1.23, 22.36], [-10.16, 4.31, 22.49], [-11.62, 5.49, 24.25], [-8.71, 2.93, 24.38], [-10.16, 4.12, 24.4], [-11.62, 1.4, 25.22], [-10.17, 1.34, 26.21], [-10.16, 4.24, 26.24], [-8.71, 4.16, 27.21], [-10.17, 1.44, 28.09], [-8.71, 2.63, 28.09], [-8.75, 0.03, 28.21], [-7.26, 1.14, 7.16], [-7.26, 4.31, 7.18], [-8.71, 5.53, 7.42], [-7.26, 2.72, 8.0], [-8.71, 2.7, 9.01], [-8.71, 5.56, 9.23], [-7.26, 5.52, 10.2], [-8.71, 2.8, 10.89], [-7.26, 3.97, 10.98], [-7.26, 1.45, 11.09], [-8.71, 2.64, 12.84], [-5.81, 0.11, 12.97], [-7.26, 1.28, 13.01], [-8.71, 4.16, 13.78], [-7.26, 4.11, 14.76], [-7.26, 1.41, 14.87], [-8.71, 1.36, 15.85], [-7.26, 4.23, 16.62], [-8.71, 5.41, 16.66], [-5.81, 2.88, 16.79], [-7.26, 4.06, 18.54], [-7.26, 1.53, 18.67], [-8.71, 2.71, 18.71], [-7.26, 5.59, 19.48], [-8.71, 5.54, 20.46], [-8.71, 2.83, 20.57], [-7.26, 2.78, 21.55], [-8.71, 0.05, 22.32], [-7.26, 1.23, 22.36], [-7.26, 4.31, 22.49], [-8.71, 5.48, 24.25], [-5.8, 2.93, 24.38], [-7.26, 4.11, 24.4], [-8.71, 1.38, 25.23], [-7.26, 1.32, 26.22], [-7.26, 4.23, 26.25], [-5.81, 4.16, 27.21], [-7.26, 1.42, 28.14], [-5.81, 2.64, 28.09], [-5.77, 0.03, 28.21], [-4.35, 1.14, 7.16], [-4.35, 4.31, 7.18], [-5.81, 5.53, 7.42], [-4.35, 2.72, 8.0], [-5.81, 2.7, 9.01], [-5.8, 5.56, 9.23], [-4.35, 5.52, 10.2], [-5.8, 2.8, 10.89], [-4.35, 3.97, 10.98], [-4.35, 1.45, 11.09], [-5.81, 2.64, 12.84], [-2.9, 0.11, 12.97], [-4.35, 1.28, 13.01], [-5.81, 4.16, 13.78], [-4.35, 4.11, 14.76], [-4.35, 1.41, 14.87], [-5.81, 1.36, 15.85], [-4.35, 4.23, 16.62], [-5.81, 5.41, 16.66], [-2.9, 2.88, 16.79], [-4.35, 4.06, 18.54], [-4.35, 1.53, 18.67], [-5.81, 2.71, 18.71], [-4.35, 5.59, 19.48], [-5.81, 5.54, 20.46], [-5.81, 2.83, 20.57], [-4.35, 2.78, 21.55], [-5.81, 0.05, 22.32], [-4.35, 1.23, 22.36], [-4.35, 4.31, 22.49], [-5.8, 5.48, 24.25], [-2.9, 2.94, 24.38], [-4.35, 4.12, 24.4], [-5.81, 1.38, 25.23], [-4.34, 1.34, 26.21], [-4.36, 4.24, 26.24], [-2.91, 4.22, 27.21], [-4.34, 1.44, 28.09], [-2.93, 2.7, 28.1], [-2.85, 0.08, 28.23], [-1.45, 1.14, 7.16], [-1.45, 4.31, 7.18], [-2.9, 5.53, 7.42], [-1.45, 2.72, 8.0], [-2.9, 2.7, 9.01], [-2.9, 5.56, 9.23], [-1.45, 5.52, 10.2], [-2.9, 2.8, 10.89], [-1.45, 3.97, 10.98], [-1.45, 1.45, 11.09], [-2.9, 2.64, 12.84], [0.0, 0.11, 12.97], [-1.45, 1.28, 13.01], [-2.9, 4.16, 13.78], [-1.45, 4.11, 14.76], [-1.45, 1.41, 14.87], [-2.9, 1.36, 15.85], [-1.45, 4.23, 16.62], [-2.9, 5.41, 16.66], [0.0, 2.88, 16.79], [-1.45, 4.06, 18.54], [-1.45, 1.53, 18.67], [-2.9, 2.71, 18.71], [-1.45, 5.59, 19.48], [-2.9, 5.54, 20.46], [-2.9, 2.83, 20.57], [-1.45, 2.78, 21.55], [-2.9, 0.05, 22.32], [-1.45, 1.23, 22.36], [-1.45, 4.31, 22.49], [-2.9, 5.49, 24.25], [0.0, 2.95, 24.37], [-1.45, 4.13, 24.41], [-2.89, 1.4, 25.22], [-1.44, 1.38, 26.23], [-1.44, 4.26, 26.27], [-14.51, 4.28, 27.27], [-1.45, 1.53, 28.13], [-14.51, 2.74, 28.17], [-14.51, 0.13, 28.3], [-13.06, 1.14, 7.16], [-13.06, 4.31, 7.18], [-14.51, 5.53, 7.42], [-13.06, 2.72, 8.0], [-14.51, 2.7, 9.01], [-14.51, 5.56, 9.23], [-13.06, 5.52, 10.2], [-14.51, 2.8, 10.89], [-13.06, 3.97, 10.98], [-13.06, 1.45, 11.09], [-14.51, 2.64, 12.84], [-11.61, 0.11, 12.97], [-13.06, 1.28, 13.01], [0.0, 4.16, 13.78], [-13.06, 4.11, 14.76], [-13.06, 1.41, 14.87], [0.0, 1.36, 15.85], [-13.06, 4.23, 16.62], [0.0, 5.41, 16.66], [-11.61, 2.88, 16.79], [-13.06, 4.06, 18.54], [-13.06, 1.53, 18.67], [0.0, 2.71, 18.71], [-13.06, 5.59, 19.48], [0.0, 5.54, 20.46], [0.0, 2.83, 20.57], [-13.06, 2.78, 21.55], [0.0, 0.05, 22.32], [-13.06, 1.23, 22.36], [-13.06, 4.31, 22.49], [0.0, 5.5, 24.25], [-11.62, 2.94, 24.38], [-13.07, 4.13, 24.41], [-14.51, 1.41, 25.22], [-13.07, 1.38, 26.23], [-13.08, 4.26, 26.27], [-11.6, 4.22, 27.21], [-13.06, 1.53, 28.13], [-11.58, 2.69, 28.09], [-11.66, 0.08, 28.22], [-1.81, 2.17, 40.62], [-14.51, 4.98, 39.53], [-3.62, 2.17, 37.55], [-1.81, 4.98, 36.48], [-1.78, 2.15, 34.38], [-14.51, 4.94, 33.29], [-3.54, 2.2, 31.42], [-1.89, 5.12, 30.32], [-5.44, 2.17, 40.62], [-3.63, 4.98, 39.53], [-7.25, 2.17, 37.55], [-5.43, 4.98, 36.48], [-5.41, 2.17, 34.41], [-3.63, 4.97, 33.37], [-7.25, 2.25, 31.54], [-5.52, 5.17, 30.41], [-9.07, 2.17, 40.62], [-7.26, 4.98, 39.53], [-10.88, 2.17, 37.55], [-9.06, 4.98, 36.48], [-9.09, 2.17, 34.41], [-7.25, 5.01, 33.45], [-10.96, 2.2, 31.43], [-8.98, 5.17, 30.41], [-12.7, 2.17, 40.62], [-10.89, 4.98, 39.53], [-14.51, 2.17, 37.55], [-12.69, 4.98, 36.48], [-12.72, 2.15, 34.38], [-10.87, 4.97, 33.37], [-14.51, 2.15, 31.22], [-12.61, 5.12, 30.32]], "largest_force_eV_per_A": 0.07}, "run_times": ["structure search with the learned potential PET-MAD and D3 (232 atoms): 480 s on 16 vCPUs (Intel Xeon).", "r²SCAN+rVV10 potentials and edges of a bulk crystal in our DFT code (10 atoms): 5 s on 16 vCPUs (Intel Xeon).", "HSE06 band edges of a bulk crystal in our DFT code (10 atoms): 27 s on 16 vCPUs (Intel Xeon).", "r²SCAN+rVV10 relaxation of a slab in our DFT code, 3 runs (32 to 232 atoms): 104 to 1,034 s each on 16 vCPUs (Intel Xeon).", "r²SCAN+rVV10 single point of a slab in our DFT code, 3 runs (32 to 232 atoms): 24 to 503 s each on 16 vCPUs (AMD EPYC, Intel Xeon)."]}